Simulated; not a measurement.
{"reaction": "BBr2I + HI → BBrI2 + HBr", "what": "Protolysis in the gas: the I of HI takes the place of Br on B, and that leaves with its H.", "about": "One reaction of two uncharged molecules in the gas. The first is a precursor for atomic layer or chemical vapour deposition, a fragment of one or the product of its earlier exchanges, and the other a co-reactant, etchant, by-product or radical that it may meet. Such reactions run where doses overlap, and are only analogues of those on a surface. The reaction was listed by rule, so the same pair may react faster in another way, and its molecules may never have been made. Each is taken as a monomer, though some, such as BH3 and many of Al's, dimerise. Formulas show which atoms are joined, and no multiple bonds.", "method": {"program": "PySCF 2.15.1, in Gaussian basis sets with density fitting. Elements beyond Kr have scalar-relativistic core potentials, and lighter ones no relativity.", "search": "The learned potential OrbMol-v2 searched each molecule's shapes, conformers and spins. It sought the path from random guesses with the bonds half made, and by drawing the free molecules together, and followed each saddle down on both sides. Isomers of one complex are taken to interconvert freely.", "structures": "The lowest few forms of each molecule and the lowest path's saddles were relaxed in ωB97X-D3(BJ), in def2-TZVP with def2-SVP on C and H. So were that path's intermediates, and the reactants' complex and the deepest one where the potential binds them by over 34 kJ/mol, in one whole spin. That functional also gave the harmonic vibrations (by finite differences), the dipoles, the Mayer bond orders and the Hirshfeld charges, whose free atoms are spherical, spin-restricted Hartree–Fock ones.", "energies": "Single points on those structures in def2-TZVPD, with no counterpoise correction. ωB97M-V is the main method, and each molecule has the spin that is lowest in it. Open shells are unrestricted, and so is a singlet saddle, pair's complex or molecule with a partly filled d shell, where ωB97X-D3(BJ) finds that lower. Those states were tested for stability only in that functional, from which the others start. The d⁰ molecules of Cr, Ru and Os were tested too, unless a doubt says otherwise, but are taken as open shells only where all four functionals prefer that by 8 kJ/mol or more, since exact exchange favours it. Other singlet molecules are restricted and untested. r²SCAN has no exact exchange, and usually puts barriers too low. Spin–orbit coupling is left out, but for the levels of free O, OH and halogen atoms, which are from separate first-order PBE0 runs in our DFT code.", "CCSD(T)": "On restricted Hartree–Fock orbitals with a frozen core, in def2-TZVPP, plus MP2's change on going to def2-QZVPP. It isn't extrapolated to a complete basis. Transition metals' outer s and p shells, and the d shells of Ga to Br and In to I, are correlated in these valence bases with no counterpoise correction, which overbinds their saddles and complexes (by up to 26 kJ/mol, or 39%, in a few tests in MP2).", "thermal_terms": "Ideal gases at 1 bar, of rigid rotors with unscaled harmonic vibrations, each in one conformer. The entropy of modes under about 100 cm⁻¹ is damped by Grimme's formula. All the methods share these terms.", "rates": "Transition-state theory from the free reactants over each saddle, with Eckart's tunnelling. That is in series with their meeting, as hard spheres 5 Å across, and with the products' parting, by detailed balance with such a meeting (or for a single product, with its falling apart at kT/h). They're forward rates, in the limit of high pressure, with any complex in a steady state. An error of 10 kJ/mol changes one eightfold at 300 °C. The shared entropies' error can be tenfold too, and isn't in the spread."}, "known_errors": ["Against measurements on small molecules, ωB97M-V missed three of our five marks. Its reaction enthalpies are off by 7 kJ/mol on average (8%) in 27 cases with no transition metal, which passed, and by 20 (24%) in 14 with one, which missed. Its 16 rates of abstraction are off threefold on average, which passed. Its 12 other rates are off twentyfold, and their changes between like cases by 106%, which missed. The worst are its only two of transition metals: Ti(NMe2)4 with NH3 is ten million times too slow, for no known reason, and Fe(CO)4 with H2, which changes spin, 20,000 times too fast. Its 20 activation energies are off by 7 kJ/mol (42%), which missed. In that order CCSD(T), which lacks that Ti case, is off by 6%, 16%, elevenfold, eightfold and 21%. Four more cases have no calculated rate. Nearly all the rates are of silanes and germanes, and none is of Mo, W, Ru, Rh or Ir, nor of an exchange between centres, a silylation, an addition to an oxo or a transfer of O.", "In 47 random cases with a rate, most of them small, a separate search from other random starts gave one over ten times higher in 1 (2%), by 300,000 times, and over ten times lower in 2.", "DFT refines only the potential's lowest saddle for a stage, unless that fails. "], "molecules": {"BBr2I": {"spin": "singlet", "reacting_bonds": ["B–Br 1.89 Å, order 1.37"], "charges_e": ["B +0.06"], "dipole_D": 0.14, "symmetry_number": 2}, "HI": {"spin": "singlet", "reacting_bonds": ["H–I 1.61 Å, order 0.99"], "dipole_D": 0.51, "symmetry_number": 1}, "BBrI2": {"spin": "singlet", "reacting_bonds": ["B–I 2.10 Å, order 1.35"], "charges_e": ["B +0.04"], "dipole_D": 0.14, "symmetry_number": 2}, "HBr": {"spin": "singlet", "reacting_bonds": ["H–Br 1.42 Å, order 0.99"], "dipole_D": 0.95, "symmetry_number": 1}}, "reaction_enthalpy_at_298_K_kJ_mol": {"ωB97M-V": 16.8, "PW6B95-D3(BJ)": 14.0, "PBE0-D3(BJ)": 13.4, "r²SCAN-D4": 15.2, "CCSD(T)": 11.9, "range": "4.9 kJ/mol, 34% of their mean size", "signs": "agree"}, "of_which_zero_point_kJ_mol": 0.9, "reaction_entropy_at_298_K_J_mol_K": -0.2, "ωB97M-V_reaction_free_energy_at_1_bar_kJ_mol": {"100 °C": 16.9, "200 °C": 17.1, "300 °C": 17.2, "400 °C": 17.4}, "paths": [{"whole_spin": "singlet", "tries": 192, "path": "The lowest found. A lower one may exist.", "stages": [{"saddle_between": "the reactants' complex and the products' complex, by descents in DFT", "imaginary_mode_cm-1": "886i", "enthalpy_over_the_free_reactants_at_298_K_kJ_mol": {"ωB97M-V": 94.8, "PW6B95-D3(BJ)": 83.2, "PBE0-D3(BJ)": 68.4, "r²SCAN-D4": 73.4, "CCSD(T)": 85.9, "range": "26.4 kJ/mol, 33% of their mean size", "signs": "agree"}, "of_which_zero_point_kJ_mol": -4.0, "entropy_at_298_K_J_mol_K": -140.3, "parting": ["B–Br 2.13 Å, order 0.87", "H–I 1.87 Å, order 0.52"], "forming": ["B–I 2.33 Å, order 0.85", "H–Br 1.71 Å, order 0.44"], "other_bonds_between_the_two": ["Br–I 3.26 Å, order 0.13"], "charge_on_the_first_reactants_atoms_e": -0.16, "structure_Å": "Br 0.00 0.00 0.00; B -0.34 -0.21 2.09; Br -2.24 -0.16 2.47; I 0.78 -1.85 2.88; I 0.67 1.82 2.62; H 0.63 1.37 0.81"}]}], "rates": {"°C": [100, 200, 300, 400], "log10_rate_constant_cm3_per_molecule_and_s": {"ωB97M-V": [-26.8, -24.0, -22.0, -20.7], "PW6B95-D3(BJ)": [-25.2, -22.7, -21.0, -19.8], "PBE0-D3(BJ)": [-23.1, -21.1, -19.6, -18.6], "r²SCAN-D4": [-23.8, -21.6, -20.1, -19.0], "CCSD(T)": [-25.6, -23.0, -21.2, -20.0], "range": [3.7, 2.9, 2.4, 2.1]}, "ωB97M-V_log10_chance_per_collision": [-17.2, -14.4, -12.5, -11.2], "ωB97M-V_limited_at_300_°C_by": "a saddle", "ωB97M-V_tunnelling_factor_at_the_highest_saddle": [1.7, 1.4, 1.2, 1.2]}, "run_times": ["search over shapes, conformers and spins, with the learned potential OrbMol-v2, 4 runs (2 to 4 atoms): 7 to 15 s each on 4 vCPUs (AMD EPYC, Intel Xeon).", "ωB97X-D3(BJ) relaxations and vibrations, and single points in four functionals, in PySCF, 2 runs (4 atoms): 116 to 128 s each on 8 vCPUs (AMD EPYC).", "ωB97X-D3(BJ) relaxations and vibrations, and single points in four functionals, in PySCF, 2 runs (2 atoms): 10 to 11 s each on 4 vCPUs (AMD EPYC).", "search for a reaction's path, with the learned potential OrbMol-v2, 2 runs (6 atoms): 84 to 114 s each on 16 vCPUs (AMD EPYC, Intel Xeon).", "ωB97X-D3(BJ) saddle search and vibrations, and single points in four functionals, in PySCF (6 atoms): 956 s on 8 vCPUs (AMD EPYC).", "CCSD(T) in a triple-zeta basis, and MP2 in that and a quadruple-zeta one, in PySCF (6 atoms): 658 s on 16 vCPUs (AMD EPYC).", "CCSD(T) in a triple-zeta basis, and MP2 in that and a quadruple-zeta one, in PySCF, 2 runs (4 atoms): 230 to 387 s each on 8 vCPUs (AMD EPYC).", "CCSD(T) in a triple-zeta basis, and MP2 in that and a quadruple-zeta one, in PySCF, 2 runs (2 atoms): 5 to 6 s each on 4 vCPUs (AMD EPYC)."]}